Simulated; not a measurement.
{"formula": "Ba5Pt2O9(O2)", "space_group": "C2/c", "property": "magnetic ground state among collinear orders", "method": {"name": "r²SCAN", "program": "dft", "known_error": "On insulators without a U in our tests, it told rightly whether a magnet has a net moment or is an antiferromagnet in 124 of 135, missed measured ordered moments by 0.4 μB on average, and gave an order to 9 of 22 that really have none. Its competing phases and elements may have used any of our builds. Put on one zero, their energies agreed within 0.13 meV per atom in nine of ten, but about one magnetic run in fifty ended in another state."}, "notes": ["The moments are spins alone, and a site's is that within a sphere whose radius is about 0.4 of its atom's shortest bond.", "A label such as O1 counts that element's sites, in the structure's order.", "The values with spin–orbit coupling rest on a further run, with no atom moved and the spins started along c. All the others leave it out."], "caution": "Some of these results are doubtful; see the notes after them.", "structure": {"cell": {"a": 5.983, "b": 10.27, "c": 18.294, "beta": 90.39}, "sites": [["Ba", "4e", 0, 0.1676, 0.25], ["Ba", "8f", 0.0026, 0.5019, 0.1367], ["Ba", "8f", 0.0022, 0.1668, 0.4845], ["Pt", "8f", 0.0051, 0.1652, 0.6743], ["O", "4e", 0, 0.6867, 0.25], ["O", "8f", 0.0033, 0.0059, 0.6193], ["O", "8f", 0.1068, 0.4645, 0.4994], ["O", "8f", 0.223, 0.0942, 0.7527], ["O", "8f", 0.2241, 0.2431, 0.891], ["O", "8f", 0.2401, 0.2472, 0.6198]], "relaxed_in": "r²SCAN", "starting_structure": "a guess, made by putting other elements into another crystal's structure, and relaxing or resizing it with learned potentials"}, "values": {"magnetic_order": "antiferromagnetic", "kind_of_order_is_decided_in_this_method": false, "net_moment_μB_per_formula_unit": 0.0, "site_moments_μB": {"Pt": [0.27, -0.27], "O1": [0.07, -0.07], "O2": [0.16, -0.16], "O3": [0.03, -0.03], "O4": [0.05, -0.05], "O6": [0.16, -0.16]}, "with_spin_orbit": {"sizes_of_spin_moments_μB": {"Pt": 0.0, "O": 0.0}}, "without_it_on_the_same_k_points": {"sizes_of_spin_moments_μB": {"Pt": 0.27, "O": {"from": 0.02, "to": 0.16}}}, "list_of_orders": [{"order": "parallel spins", "energy_meV_per_magnetic_atom": 0}, {"order": "the ground state's order (spins opposed in none of the Pt–Pt pairs at 2.76 Å, all at 5.94 Å, none at 5.99 Å, none at 7.23 Å and all at 7.26 Å)", "energy_meV_per_magnetic_atom": 2.3}, {"order": "spins opposed in none of the Pt–Pt pairs at 2.76 Å, all at 5.94 Å, none at 5.99 Å, all at 7.23 Å and none at 7.26 Å", "energy_meV_per_magnetic_atom": 3.5}, {"order": "spins opposed in none of the Pt–Pt pairs at 2.76 Å, half at 5.94 Å, all at 5.99 Å, half at 7.23 Å and half at 7.26 Å", "energy_meV_per_magnetic_atom": 3.8}, {"order": "spins opposed in all of the Pt–Pt pairs at 2.76 Å, none at 5.94 Å, none at 5.99 Å, none at 7.23 Å and none at 7.26 Å", "energy_meV_per_magnetic_atom": 10.0}]}, "ground_state": {"method": "r²SCAN", "program": "dft", "energy_above_hull_meV_per_atom": 3}, "notes_on_the_results": {"notes": ["By their coarse meshes of k-points, the list's energies can be several meV off.", "The magnetic order is undecided, since the lowest states are too close to rank with confidence. One of them has a net moment of 2.0 μB per formula unit, and the values are for another. Spins are parallel out to 2.77 Å, and opposed in all of the Pt–Pt pairs at 5.94 Å and in none at 5.98 Å. The spins form alternating (100) layers, 3.0 Å apart.", "This is the lowest state found from 12 collinear starts. The list's distances and energies, per Pt, are from rougher runs with fewer k-points, on the structure relaxed from parallel spins. With the two compared states relaxed and with the full k-points, this state lies 1.3 meV per Pt below parallel spins. The list leaves out further states, from +5.9 up.", "The ground state's band edges weren't searched for again with spin–orbit coupling, so its gap with that may be too wide.", "In r²SCAN, a gap as narrow as this crystal's is often half the real one, or less.", "The moments vanish in a run with spin–orbit coupling, so the magnetic order that is given may exist only without it."]}}